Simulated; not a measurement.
{"formula": "Sr7CaRh2O12", "space_group": "R32", "property": "phonon spectrum", "method": {"name": "harmonic phonons by finite displacements in r²SCAN", "program": "The DFT code for the forces and phonopy 4.13 for the interpolation, with our own scripts for the force constants and sums", "known_error": "In our tests of r²SCAN on magnetic insulators, mostly with a U, the highest optical frequency at Γ, without any longitudinal shift, was typically 1% from the measured one and at worst 35% (17 crystals), and the entropy, which lacks the spins' part, up to 22% too low (4)."}, "notes": ["The force constants are from frozen waves at 6 distinct wavevectors, on a superlattice that is at least 13 Å across.", "Its magnetic state has less symmetry than its space group, as has any distortion that comes with it, which can split modes, and where it makes two kinds of one named point, the softer is listed.", "The sums over the modes are given whether or not the crystal survives to each temperature, and leave out anharmonicity, thermal expansion and the spins' part.", "An instability between the calculated wavevectors could be missed, as could a weak one to a uniform strain.", "The Debye temperature is that of a Debye spectrum with the same mean frequency, and can lie far from the usual one, which rests on the sound waves.", "The dispersion's lines are in the reciprocal axes of the conventional cell, and run from Γ up to the wave that doubles the primitive cell. A point with * is interpolated, which is least sure for the lowest branches, and can make a real mode imaginary. The moments make some equivalent directions unlike. Each line is only one of those, and its indices don't say which. Without the LO–TO splitting, its longitudinal modes may be too low at ζ = 0, and any interpolated point is less sure.", "Wavevectors q are in the reciprocal axes of the conventional cell.", "The remaining notes are on the crystal's structure and ground state.", "r²SCAN can choose the wrong magnetic order, or give one to a crystal that really has none."], "caution": "Some of these results are doubtful; see the notes after them.", "values": {"has_imaginary_modes": false, "highest_frequency_cm-1": 583, "optical_frequencies_at_gamma_cm-1": [96, 97, 112, 114, 114, 115, 118, 119, 125, 137, 139, 141, 154, 155, 156, 161, 163, 168, 177, 180, 184, 188, 194, 197, 206, 214, 223, 223, 258, 259, 260, 286, 296, 298, 298, 324, 327, 339, 339, 347, 351, 371, 373, 383, 386, 388, 408, 411, 416, 429, 437, 446, 448, 459, 465, 475, 476, 498, 501, 505, 514, 516, 572], "frequencies_at_zone_boundary_cm-1": {"q = (1/2, 0, 1/2)": [67, 69, 74, 80, 110, 114, 117, 120, 122, 123, 127, 129, 131, 134, 141, 143, 145, 146, 154, 158, 169, 177, 181, 182, 185, 189, 202, 205, 209, 214, 235, 262, 269, 275, 279, 287, 291, 294, 330, 334, 335, 341, 350, 361, 361, 378, 384, 389, 392, 396, 407, 415, 427, 429, 437, 452, 465, 469, 476, 482, 493, 496, 501, 501, 564, 570], "q = (0, 1/2, 1)": [82, 85, 96, 101, 101, 105, 106, 108, 117, 118, 127, 132, 139, 140, 140, 143, 144, 154, 155, 163, 167, 176, 180, 182, 189, 189, 195, 204, 209, 212, 219, 248, 260, 274, 280, 289, 302, 304, 322, 333, 341, 350, 353, 360, 362, 368, 383, 385, 390, 401, 401, 417, 422, 432, 435, 435, 456, 459, 476, 482, 495, 508, 508, 517, 562, 583], "q = (0, 0, 3/2)": [99, 100, 103, 105, 108, 109, 113, 115, 120, 122, 125, 128, 131, 133, 134, 145, 149, 150, 163, 166, 168, 176, 177, 180, 181, 183, 187, 189, 207, 211, 237, 255, 256, 272, 273, 291, 301, 301, 336, 337, 345, 345, 348, 357, 361, 366, 385, 387, 390, 399, 399, 406, 421, 426, 441, 443, 445, 455, 474, 476, 520, 524, 536, 543, 546, 554]}, "dispersion_cm-1": {"(ζ, 0, 0)": {"ζ = 0": [0, 0, 0, 96, 97, 112, 114, 114, 115, 118, 119, 125, 137, 139, 141, 154, 155, 156, 161, 163, 168, 177, 180, 184, 188, 194, 197, 206, 214, 223, 223, 258, 259, 260, 286, 296, 298, 298, 324, 327, 339, 339, 347, 351, 371, 373, 383, 386, 388, 408, 411, 416, 429, 437, 446, 448, 459, 465, 475, 476, 498, 501, 505, 514, 516, 572], "ζ = 3/4*": [81, 88, 91, 92, 107, 110, 112, 116, 117, 119, 125, 126, 128, 138, 140, 144, 148, 153, 157, 168, 171, 175, 179, 181, 186, 188, 199, 207, 211, 214, 223, 246, 258, 269, 288, 291, 294, 303, 328, 337, 340, 343, 353, 358, 365, 375, 380, 386, 389, 395, 412, 416, 428, 435, 439, 443, 454, 464, 474, 481, 492, 496, 525, 536, 549, 569], "ζ = 3/2": [82, 85, 96, 101, 101, 105, 106, 108, 117, 118, 127, 132, 139, 140, 140, 143, 144, 154, 155, 163, 167, 176, 180, 182, 189, 189, 195, 204, 209, 212, 219, 248, 260, 274, 280, 289, 302, 304, 322, 333, 341, 350, 353, 360, 362, 368, 383, 385, 390, 401, 401, 417, 422, 432, 435, 435, 456, 459, 476, 482, 495, 508, 508, 517, 562, 583]}, "(ζ, ζ, 0)": {"ζ = 0": [0, 0, 0, 96, 97, 112, 114, 114, 115, 118, 119, 125, 137, 139, 141, 154, 155, 156, 161, 163, 168, 177, 180, 184, 188, 194, 197, 206, 214, 223, 223, 258, 259, 260, 286, 296, 298, 298, 324, 327, 339, 339, 347, 351, 371, 373, 383, 386, 388, 408, 411, 416, 429, 437, 446, 448, 459, 465, 475, 476, 498, 501, 505, 514, 516, 572], "ζ = 1/3*": [65, 72, 89, 101, 103, 104, 111, 114, 118, 121, 126, 128, 132, 135, 140, 141, 147, 153, 155, 169, 170, 176, 178, 186, 188, 195, 202, 204, 211, 214, 222, 249, 259, 270, 285, 289, 297, 302, 325, 333, 340, 345, 350, 360, 366, 376, 379, 386, 391, 399, 406, 418, 424, 435, 438, 444, 463, 468, 472, 479, 487, 501, 512, 525, 546, 577], "ζ = 1/2": [82, 88, 96, 99, 101, 103, 104, 108, 116, 119, 128, 132, 135, 141, 144, 145, 147, 151, 155, 164, 168, 175, 179, 185, 189, 189, 201, 207, 210, 213, 222, 247, 258, 273, 282, 289, 298, 303, 325, 339, 344, 348, 352, 357, 361, 376, 380, 388, 393, 396, 404, 420, 422, 435, 437, 440, 461, 470, 473, 478, 486, 504, 518, 526, 553, 578]}, "(0, 0, ζ)": {"ζ = 0": [0, 0, 0, 96, 97, 112, 114, 114, 115, 118, 119, 125, 137, 139, 141, 154, 155, 156, 161, 163, 168, 177, 180, 184, 188, 194, 197, 206, 214, 223, 223, 258, 259, 260, 286, 296, 298, 298, 324, 327, 339, 339, 347, 351, 371, 373, 383, 386, 388, 408, 411, 416, 429, 437, 446, 448, 459, 465, 475, 476, 498, 501, 505, 514, 516, 572], "ζ = 3/4*": [70, 71, 97, 100, 103, 108, 110, 112, 118, 119, 120, 124, 132, 137, 142, 150, 154, 156, 164, 167, 170, 172, 176, 181, 185, 188, 191, 201, 207, 219, 232, 257, 259, 277, 279, 288, 292, 305, 331, 332, 341, 346, 349, 356, 363, 379, 381, 386, 391, 396, 413, 418, 430, 435, 439, 446, 455, 465, 471, 480, 491, 493, 504, 546, 553, 563], "ζ = 3/2": [99, 100, 103, 105, 108, 109, 113, 115, 120, 122, 125, 128, 131, 133, 134, 145, 149, 150, 163, 166, 168, 176, 177, 180, 181, 183, 187, 189, 207, 211, 237, 255, 256, 272, 273, 291, 301, 301, 336, 337, 345, 345, 348, 357, 361, 366, 385, 387, 390, 399, 399, 406, 421, 426, 441, 443, 445, 455, 474, 476, 520, 524, 536, 543, 546, 554]}}, "density_of_states": {"bin_width_cm-1": 40, "percent_of_modes": [0, 2, 12, 14, 12, 6, 5, 6, 9, 9, 8, 7, 6, 2, 2]}, "mean_frequency_cm-1": 280, "mean_frequency_by_element_cm-1": {"Sr": 142, "Ca": 245, "Rh": 251, "O": 367}, "debye_temperature_of_the_mean_frequency_K": 537, "widest_gap_cm-1": 16, "branch_groups": [{"branches": 31, "range_cm-1": [0, 238], "kinetic_energy_percent": {"Sr": 66, "O": 16, "Rh": 12}}, {"branches": 7, "range_cm-1": [245, 306], "kinetic_energy_percent": {"O": 79, "Ca": 15}}, {"branches": 28, "range_cm-1": [322, 583], "kinetic_energy_percent": {"O": 91}}], "zero_point_energy_meV_per_atom": 52.0, "vibrational_free_energy_meV_per_atom": {"50 K": 52, "100 K": 50, "200 K": 39, "298 K": 19, "600 K": -82, "1000 K": -272}, "vibrational_entropy_J_per_K_mol_atoms": {"50 K": 1.5, "100 K": 6.0, "200 K": 15.6, "298 K": 23.4, "600 K": 39.2, "1000 K": 51.6}, "isochoric_heat_capacity_J_per_K_mol_atoms": {"50 K": 3.7, "100 K": 10.0, "200 K": 17.7, "298 K": 21.0, "600 K": 23.8, "1000 K": 24.5}, "isochoric_specific_heat_at_298_K_J_per_g_K": 0.439, "mean_on_site_force_constant_N_per_m": {"Sr": 119, "Ca": 159, "Rh": 506, "O": 139}, "rms_displacement_along_one_axis_at_298_K_Å": {"Sr": 0.078, "Ca": 0.076, "Rh": 0.058, "O": 0.084}, "rms_displacement_along_one_axis_at_0_K_Å": {"Sr": 0.039, "Ca": 0.045, "Rh": 0.03, "O": 0.058}, "rms_displacement_by_axis_at_298_K_Å": {"Sr": {"c": 0.076, "perpendicular to c": 0.079}, "Ca": {"c": 0.066, "perpendicular to c": 0.08}, "Rh": {"c": 0.055, "perpendicular to c": 0.06}, "O": {"c": 0.078, "perpendicular to c": 0.086}}}, "structure": {"cell": {"a": 9.723, "c": 11.646}, "sites": [["Sr", "3a", 0, 0, 0], ["Sr", "9d", 0.3672, 0, 0], ["Sr", "9e", 0.635, 0, 0.5], ["Ca", "3b", 0, 0, 0.5], ["Rh", "6c", 0, 0, 0.2536], ["O", "18f", 0.0252, 0.1828, 0.1523], ["O", "18f", 0.025, 0.8445, 0.6436]], "relaxed_in": "r²SCAN", "starting_structure": "a guess, made by putting other elements into another crystal's structure, and relaxing or resizing it with learned potentials"}, "ground_state": {"method": "r²SCAN", "program": "dft", "energy_above_hull_meV_per_atom": 2, "magnetic_order": "ferromagnetic"}, "notes_on_the_results": {"notes": ["With so small a gap the electrons are smeared by 0.15 eV, as a metal's are, which can put some of them across it.", "The band gap in r²SCAN is too small for Born charges, so the LO–TO splitting is left out near Γ, and the top of each band of modes may be too low. So may the highest frequency, and any gap between the bands may be too wide or not be real.", "The zone's boundary is listed only where a wave doubles the cell. The softest mode there has 72% of its kinetic energy on Sr, 14% on O and 12% on Rh, and moves the atoms mostly perpendicular to c. Sr moves furthest.", "The forces are those of its calculated ferromagnetic order at 0 K.", "The remaining notes are on the crystal's structure and ground state.", "A distortion to a lower symmetry strains the crystal by up to 0.8% and shifts atoms by up to 0.04 Å, which is averaged out in the structure that is given.", "Without a U, the gap in r²SCAN of a compound with moments on an open d shell can be several times too narrow.", "The ground state leaves out spin–orbit coupling, which is strong on Rh, and can change or remove the moments, and with them the order and any gap."]}, "run_times": {"this_property": ["r²SCAN single point, 304 runs (spin-polarised): from 32 s (22 atoms, 128 k-points) to 2.8 min (44 atoms, 64 k-points) on 16 vCPUs (AMD EPYC), summing to 9.3 h.", "phonopy, phonon spectrum and thermal properties from given force constants (22 atoms): 4 s on 4 vCPUs (AMD EPYC).", "phonopy, phonon density of states from given force constants (22 atoms): 3 s on 4 vCPUs (AMD EPYC).", "phonopy, phonon dispersion from given force constants (22 atoms): 3 s on 4 vCPUs (AMD EPYC).", "Together these used 148 vCPU-hours."]}}